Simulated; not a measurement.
{"solid": "PdBr2", "about": "A crystal that was calculated as a possible film or rival in conductors' atomic layer deposition. It may be unstable, or no solid at these temperatures. It was relaxed from a database's structure, with no shaking. No other forms were searched, so this needn't be the lowest or the usual one.", "method": "Plane-wave PAW DFT, with no Hubbard U or spin–orbit coupling. rev-vdW-DF2 made the structures, and the other functionals are single points on those. Each energy had a search for lower electronic states, and is extrapolated to no smearing. optB88-vdW is close kin to rev-vdW-DF2, so their agreement shows little, and RPBE has no dispersion, which leaves layered and molecular crystals strained or unbound. Every functional's thermal terms come from rev-vdW-DF2's harmonic phonons (by phonopy), at a fixed volume, with no electronic, magnetic or configurational entropy. Melting, sublimation and other changes of phase are ignored.", "lab_check": "This sort of solid hasn't been checked against measurements here.", "formation_in_eV_an_atom": {"from": "solid Pd and Br₂ as an ideal gas at 1 bar", "static_energy": {"rev-vdW-DF2": -0.498, "r²SCAN+rVV10": -0.587, "optB88-vdW": -0.557, "RPBE": -0.321}, "agreement_on_that": "The methods agree on the sign, and range over 0.27 eV an atom, or 54% of their mean.", "enthalpy_at_298_K": {"rev-vdW-DF2": -0.484, "r²SCAN+rVV10": -0.574, "optB88-vdW": -0.543, "RPBE": -0.307}, "free_energy_at_200_°C": {"rev-vdW-DF2": -0.236, "r²SCAN+rVV10": -0.325, "optB88-vdW": -0.294, "RPBE": -0.059}, "free_energy_at_300_°C": {"rev-vdW-DF2": -0.185, "r²SCAN+rVV10": -0.274, "optB88-vdW": -0.244, "RPBE": -0.008}, "free_energy_at_400_°C": {"rev-vdW-DF2": -0.135, "r²SCAN+rVV10": -0.224, "optB88-vdW": -0.194, "RPBE": 0.042}}, "in_rev-vdW-DF2": {"space_group": "C2/c (15)", "volume_in_Å³_an_atom": 27.77, "shortest_distances_in_Å": {"Br–Br": 3.347, "Br–Pd": 2.459, "Pd–Pd": 3.296}, "structure": {"cell": {"a_Å": 6.72, "b_Å": 6.72, "c_Å": 6.591, "alpha": 100.834, "beta": 100.834, "gamma": 34.819}, "fractional_positions": "Pd 0.5000 0.5000 0.5000; Pd 0.5000 0.5000 0.0000; Br 0.5485 0.1853 0.1989; Br 0.8147 0.4515 0.3011; Br 0.4515 0.8147 0.8011; Br 0.1853 0.5485 0.6989"}, "phonons": {"atoms_in_the_supercell": 24, "highest_in_cm⁻¹_with_no_LO–TO_splitting": 256, "zero_point_energy_in_eV_an_atom": 0.024, "entropy_at_298_K_in_J/K_a_mole_of_formula_units": 128.8}}, "Kohn–Sham_gap_in_eV_on_the_k-mesh,_which_can_miss_the_band_edges_or_a_crossing": {"rev-vdW-DF2": 0.55, "r²SCAN+rVV10": 0.79, "optB88-vdW": 0.57, "RPBE": 0.63}, "doubts": ["All four functionals make solid Pd a weak ferromagnet, which the real metal isn't. The energies of formation count from that state.", "Some of these results are doubtful; see the notes after them."], "notes_on_the_results": {"doubts": ["0.4% of its modes are imaginary, down to 22i cm⁻¹, so either this structure would distort or the supercell or its k-mesh is too small. They count as 50 cm⁻¹, which makes its entropy doubtful."]}, "run_times": ["rev-vdW-DF2 relaxation of a crystal (6 atoms): 16 s on 16 vCPUs (Intel Xeon).", "rev-vdW-DF2 single point, with a search for lower electronic states (6 atoms): 10 s on 16 vCPUs (AMD EPYC).", "r²SCAN+rVV10 single point, with a search for lower electronic states (6 atoms): 16 s on 16 vCPUs (AMD EPYC).", "optB88-vdW single point, with a search for lower electronic states (6 atoms): 16 s on 16 vCPUs (AMD EPYC).", "RPBE single point, with a search for lower electronic states (6 atoms): 24 s on 16 vCPUs (Intel Xeon).", "rev-vdW-DF2 forces for phonopy's finite displacements, in the DFT code (24 atoms): 47 s on 16 vCPUs (AMD EPYC)."]}